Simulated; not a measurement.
{"series": "Adsorption of chlorinating gases on hydroxylated bixbyite In₂O₃(111), with 3.4 bridging OH per nm²", "what_changes": "the gas", "about": "These values are gathered from the members' own records, and the series may have further members that aren't given here. A pair of members is compared in the methods that have both. The methods disagree on it if two put it in opposite orders, each by more than any stated margin, and it's otherwise too close to tell if one is within that margin. Signs are counted likewise. A percentage is null where the mean size is within the margin. Agreement between methods doesn't show that they're right.", "quantities": [{"quantity": "adsorption energy, in eV", "methods_and_checks": ["Plane-wave PAW DFT, with one adsorbate in a periodic slab's cell. A learned potential proposed the poses, r²SCAN+rVV10 relaxed the best, and the other functionals took its lowest structure, which they relaxed again on metals and left as it was elsewhere, so another form may be lower in them. Each value is for the lowest structure found in which the adsorbate stays whole, counted from the clean slab and the free adsorbate, and is negative for binding. A member that reacted in every start, or in effect in its lowest structure, is missing. Reactions weren't searched for and no barrier was calculated, so a member with no remark on a lower product may be only metastable too. Members can also differ in their cell, as each one's coverage shows, and unlike surfaces in their slab's thickness and in how fully they're ended."], "members": [{"member": "HCl", "note": "0.6 per nm²; no bond to the surface; the search also met a lower product of a reaction, at -2.00 eV in r²SCAN+rVV10; its class is unchecked against measurements", "r²SCAN+rVV10": -0.26, "rev-vdW-DF2": -0.22, "RPBE-D3": -0.24, "HSE06-D3": -0.27, "ωB97M-V": -0.25}, {"member": "Cl2", "note": "0.6 per nm²; Cl bonded to the surface's O at 1.95 Å, with 1 Cl–Cl bond much stretched, with 1 In–O bond of the slab opened; its class is unchecked against measurements; its own record has a doubt", "r²SCAN+rVV10": -0.97, "rev-vdW-DF2": -0.79, "RPBE-D3": -0.63, "HSE06-D3": -0.75, "ωB97M-V": -0.48}, {"member": "BCl3", "note": "0.6 per nm²; B bonded to the surface's O at 1.41 Å, hydrogen-bonded; its class is unchecked against measurements", "r²SCAN+rVV10": -2.49, "rev-vdW-DF2": -2.11, "RPBE-D3": -1.9, "HSE06-D3": -2.6, "ωB97M-V": -2.58}], "agreement": {"margin": 0.05, "all methods": {"on_each_member's_sign": {"agree": 3, "disagree": 0}, "on_each_pair's_order": {"agree": 3, "disagree": 0}}, "rev-vdW-DF2 against r²SCAN+rVV10": {"on_each_member's_sign": {"agree": 3, "disagree": 0}, "on_each_pair's_order": {"agree": 3, "disagree": 0}, "mean_difference": 0.2, "mean_absolute_difference_as_percent_of_the_mean_size": 16.1, "mean_absolute_difference_in_changes_between_members_as_percent_of_their_mean_size": 15.2}, "RPBE-D3 against r²SCAN+rVV10": {"on_each_member's_sign": {"agree": 3, "disagree": 0}, "on_each_pair's_order": {"agree": 3, "disagree": 0}, "mean_difference": 0.317, "mean_absolute_difference_as_percent_of_the_mean_size": 25.5, "mean_absolute_difference_in_changes_between_members_as_percent_of_their_mean_size": 25.6}, "HSE06-D3 against r²SCAN+rVV10": {"on_each_member's_sign": {"agree": 3, "disagree": 0}, "on_each_pair's_order": {"agree": 3, "disagree": 0}, "mean_difference": 0.0333, "mean_absolute_difference_as_percent_of_the_mean_size": 9.1, "mean_absolute_difference_in_changes_between_members_as_percent_of_their_mean_size": 14.8}, "ωB97M-V against r²SCAN+rVV10": {"on_each_member's_sign": {"agree": 3, "disagree": 0}, "on_each_pair's_order": {"agree": 3, "disagree": 0}, "mean_difference": 0.137, "mean_absolute_difference_as_percent_of_the_mean_size": 15.9, "mean_absolute_difference_in_changes_between_members_as_percent_of_their_mean_size": 26.0}}}]}